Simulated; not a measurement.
{"material": "P4₂/nmc Nb₄O₅(100) on P6₃mc BeO(11-20)", "family": "metals on semiconductors and insulators", "design": {"substrate": "BeO", "film": "Nb4O5", "fit": 1}, "method": "One abrupt interface between two stoichiometric slabs in vacuum, at 0 K, with the film strained to the substrate. Indices are on the axes of each space group's standard setting. Each crystal was relaxed beforehand in r²SCAN+rVV10 in VASP. The learned potential PET-MAD ranked its faces and endings, and with D3 chose the arrangement, and but for magnetic metals and some other magnets set the film's thinning and inner displacements and each slab's far face, which DFT holds as they are. r²SCAN+rVV10 in our DFT code (PAW, 480 eV, dipole correction) relaxed up to 6 Å on each side of the interface, and the same atoms of each slab alone, for up to three pairs of endings. The values are those of the pair with the highest work of separation less the cost of its two cuts, which is the potential's less what the bare slabs gain in DFT. Band edges are those of the unstrained bulk crystals in HSE06, plus any spin–orbit shift from r²SCAN in VASP, lined up by the atoms' potentials in each slab's middle, and followed to the interface along any field there.", "check_against_measurements": {"summary": "The barriers were compared with published measurements on 249 pairs, whatever face was measured and with a pair's two barriers related by its measured gap, and were 0.45 eV off for electrons and 0.53 for holes (root mean square), with the largest misses on wide gaps. Their differences between two substrates under one metal beat predicting none, though for electrons only narrowly without the gaps of over 5 eV, but those between two metals on one substrate didn't: they were 0.44 eV off against 0.38, though 70% of those measured at 0.2 eV or more had the right sign. The works were compared with those of 62 pairs, mostly from liquid drops on ceramics or glass and then raised by 28% (the median by which the solid metals' calculated surface energies exceed their liquids' measured surface tensions), and were 0.76 J/m² too high on average, most of all on nitrides, SiC and diamond, and their differences were worse than predicting none (1.04 against 0.54 J/m²). The dipole is unchecked. Where two metals' barriers were calculated to differ by 0.65 eV or more, the measured difference was typically a third of that, so a ranking of metals is the calculation's, and may not hold in real contacts. The 25 electron barriers that were calculated at 0.6 eV or less, with 1.5 eV or more for holes, were 0.5 eV too low on average. About a fifth of the library was added after this comparison: most of its magnets, ordered alloys and semimetals, every crystal of over 24 atoms, and those with Pr, Nd or a noble gas. Eleven electron barriers with those metals, seven of them Cr's, were then 0.77 eV off, or 0.43 without Cr on BN, which was 2.2 eV too low. Three more were stopped unfinished.", "properties": {"electron barrier": {"bar": "missed, with an error in a change of substrate of 0.63 eV, against a bar of 0.40 and 1.31 for predicting no change", "least_change_taken_as_resolved": "0.65 eV"}, "hole barrier": {"bar": "missed, with an error in a change of substrate of 0.80 eV, against a bar of 0.40 and 1.71 for predicting no change", "least_change_taken_as_resolved": "0.8 eV"}}, "failed": {"a barrier's change between two metals on one substrate": "an error of 0.44 eV, against a bar of 0.40 and 0.38 for predicting no change", "work of separation": "an error in a change of 1.04 J/m², against a bar of 0.45 and 0.54 for predicting no change"}}, "known_limit": "Against measurements of liquid metals on crystals with a gap, this method's works of separation did worse than predicting no change. They are those of ideal, clean faces, and can be many times the measured ones, above all on diamond, SiC and nitrides.", "warnings": ["Nothing tests how far the two crystals would react in time, or whether this interface could be grown. Other faces, endings or oxygen contents can give very different values."], "caution": "Some of these results are doubtful; see the notes after them.", "substrate": {"formula": "BeO", "space_group": "P6_3mc", "lattice_lengths_A": [2.689, 2.689, 4.366], "face": "(11-20)", "cells_in_the_ending": 1, "outer_planes_before_relaxing": "Be₂O₂, Be₂O₂ at 1.3 Å, Be₂O₂ at 2.7 Å", "on_the_relaxed_bare_face": "each element's outermost atom lies at a depth of 0.0 Å for O and 0.2 Å for Be", "hse06_gap_eV": 9.59, "r2scan_rvv10_gap_without_spin_orbit_coupling_eV": 8.51, "spin_orbit_coupling_included": false, "bare_ionisation_energy_eV": 8.56, "bare_electron_affinity_eV": -1.03}, "film": {"formula": "Nb4O5", "space_group": "P4_2/nmc", "lattice_lengths_A": [6.645, 6.645, 4.8], "face": "(100)", "cells_in_the_ending": 1, "outer_planes_before_relaxing": "Nb₂O, NbO₂ at 1.4 Å, NbO₂ at 1.9 Å", "on_the_relaxed_bare_face": "each element's outermost atom lies at a depth of 0.0 Å for O and 1.2 Å for Nb", "note": "The lattice lengths are the unstrained crystal's, and the bare levels the strained film's.", "bare_work_function_eV": 4.34}, "fit": "2 cells of Nb₄O₅(100) on 3 of BeO(11-20), with [001] along [1-100], in 61.0 Å² and 216 atoms; the film is strained by −1.4% and −3.0% in the plane and +2.3% along its normal", "values": {"electron_barrier_eV": 4.88, "hole_barrier_eV": 4.71, "work_of_separation_J_per_m2": 1.56, "shortest_distance_across_A": 1.58, "interface_dipole_eV": 0.49}, "standard_errors": {}, "definitions": {"electron_barrier_eV": "The substrate's conduction edge less the Fermi level.", "hole_barrier_eV": "The Fermi level less the substrate's valence edge.", "work_of_separation_J_per_m2": "The energy to part the interface into two relaxed slabs, with the film still strained.", "shortest_distance_across_A": "The shortest distance between an atom of the substrate and one of the film.", "interface_dipole_eV": "How far joining raises the film's levels against the substrate's, from where a common vacuum level puts them."}, "search": ["the learned potential PET-MAD, with D3's dispersion, relaxed 32 placings of 3 pairs of endings, and has a work of separation of 1.75 J/m² for this one", "BeO ends, before relaxing and in one cell of its face, in Be₂O₂, Be₂O₂ at 1.3 Å, Be₂O₂ at 2.7 Å", "Nb₄O₅ ends, before relaxing and in one cell of its face, in Nb₂O, NbO₂ at 1.4 Å, NbO₂ at 1.9 Å"], "other_endings": ["in the same DFT with Nb₄O₅ ending in NbO₂, NbO₂ at 0.6 Å, Nb₂O at 2.0 Å, which ranks 0.75 J/m² behind: electron barrier 4.61 eV, hole barrier 4.98 eV, dipole −0.42 eV and work of separation 0.86 J/m², with a bare work function of 3.16 eV for Nb₄O₅ and O–Be nearest across (its joined cell's furthest atom, of Be, moved 0.47 Å)", "in the same DFT with Nb₄O₅ ending in NbO₂, Nb₂O at 1.4 Å, NbO₂ at 2.8 Å, which ranks 0.75 J/m² behind: electron barrier 5.25 eV, hole barrier 4.34 eV, dipole −0.15 eV and work of separation 0.86 J/m², with a bare work function of 4.07 eV for Nb₄O₅ and O–Be nearest across (its joined cell's furthest atom, of O, moved 1.12 Å)"], "bonding": "shortest distance across 1.58 Å (O–Be, the film's atom first); contacts within 1.17 times their covalent radii and 0.7 Å of both atoms' shortest: O–Be 3.3 per nm² at 1.58–1.66 Å, Nb–O 6.6 per nm² at 2.10–2.52 Å, Nb–Be 8.2 per nm² at 2.68–2.92 Å", "structure": {"cell_A": [[0.0, 4.657, 0.0], [-13.099, 0.0, 0.0], [0.0, 0.0, 43.2]], "symbols": "Be Be O O Be Be O O Be Be O O Be Be O O Be Be O O Be Be O O Be Be O O Be Be O O Be Be O O Be Be O O Be Be O O Be Be O O Be Be O O Be Be O O Be Be O O Be Be O O Be Be O O Be Be O O Be Be O O Be Be O O Be Be O O Be Be O O Be Be O O Be Be O O Be Be O O Be Be O O Be Be O O Be Be O O Be Be O O Be Be O O Be Be O O Be Be O O Be Be O O Be Be O O Be Be O O Be Be O O Nb O O O O Nb Nb Nb O Nb O O O O Nb Nb Nb O Nb O O O O Nb Nb Nb O Nb O O O O Nb Nb Nb O Nb O O O O Nb Nb Nb O Nb O O O O Nb Nb Nb O Nb O O O O Nb Nb Nb O Nb O O O O Nb Nb Nb O", "substrate_atoms": 144, "positions_from_the_learned_potential_A": [[-4.47, 0.61, 7.5], [-6.66, 4.05, 7.5], [-5.98, 0.76, 7.32], [-8.16, 3.9, 7.32], [-4.36, 3.09, 8.58], [-6.55, 1.57, 8.58], [-6.01, 3.11, 8.62], [-8.19, 1.55, 8.62], [-4.37, 0.77, 9.99], [-6.55, 3.89, 9.99], [-6.02, 0.78, 9.97], [-8.2, 3.88, 9.97], [-4.37, 3.1, 11.31], [-6.55, 1.55, 11.31], [-6.02, 3.1, 11.31], [-8.2, 1.55, 11.31], [-4.37, 0.78, 12.66], [-6.55, 3.88, 12.66], [-6.02, 0.78, 12.66], [-8.2, 3.88, 12.66], [-4.37, 3.1, 14.0], [-6.55, 1.55, 14.0], [-6.02, 3.1, 14.0], [-8.2, 1.55, 14.0], [-4.37, 0.78, 15.34], [-6.55, 3.88, 15.34], [-6.02, 0.78, 15.34], [-8.2, 3.88, 15.34], [-4.37, 3.1, 16.69], [-6.55, 1.55, 16.69], [-6.02, 3.1, 16.69], [-8.2, 1.55, 16.69], [-4.38, 0.77, 18.01], [-6.55, 3.88, 18.02], [-6.01, 0.77, 18.05], [-8.19, 3.88, 18.03], [-4.38, 3.08, 19.34], [-6.56, 1.55, 19.38], [-6.0, 3.1, 19.41], [-8.19, 1.54, 19.37], [-4.39, 0.73, 20.7], [-6.57, 3.89, 20.74], [-6.0, 0.78, 20.75], [-8.19, 3.86, 20.71], [-4.57, 2.89, 21.84], [-6.55, 1.58, 22.14], [-6.07, 3.14, 22.13], [-8.12, 1.5, 22.02], [-0.11, 0.61, 7.5], [-2.29, 4.05, 7.5], [-1.61, 0.76, 7.32], [-3.79, 3.9, 7.32], [-13.1, 3.09, 8.58], [-2.18, 1.57, 8.58], [-1.65, 3.11, 8.62], [-3.83, 1.55, 8.62], [-0.0, 0.77, 9.99], [-2.19, 3.89, 9.99], [-1.65, 0.78, 9.97], [-3.83, 3.88, 9.97], [-0.0, 3.1, 11.31], [-2.18, 1.55, 11.31], [-1.65, 3.1, 11.31], [-3.83, 1.55, 11.31], [-0.0, 0.78, 12.66], [-2.18, 3.88, 12.66], [-1.65, 0.78, 12.66], [-3.83, 3.88, 12.66], [-0.0, 3.1, 14.0], [-2.18, 1.55, 14.0], [-1.65, 3.1, 14.0], [-3.83, 1.55, 14.0], [-0.0, 0.78, 15.34], [-2.18, 3.88, 15.34], [-1.65, 0.78, 15.34], [-3.83, 3.88, 15.34], [-0.0, 3.1, 16.69], [-2.18, 1.55, 16.69], [-1.65, 3.1, 16.69], [-3.83, 1.55, 16.69], [-0.0, 0.78, 18.0], [-2.19, 3.88, 18.01], [-1.65, 0.78, 18.05], [-3.83, 3.88, 18.06], [-0.0, 3.1, 19.29], [-2.19, 1.55, 19.37], [-1.66, 3.11, 19.38], [-3.83, 1.54, 19.39], [-13.09, 0.76, 20.71], [-2.18, 3.9, 20.71], [-1.66, 0.78, 20.78], [-3.83, 3.85, 20.81], [-0.03, 2.87, 21.66], [-2.25, 1.62, 22.11], [-1.51, 3.1, 21.99], [-3.85, 1.53, 22.04], [-8.84, 0.61, 7.5], [-11.02, 4.05, 7.5], [-10.34, 0.76, 7.32], [-12.53, 3.9, 7.32], [-8.73, 3.09, 8.58], [-10.91, 1.57, 8.58], [-10.38, 3.11, 8.62], [-12.56, 1.55, 8.62], [-8.74, 0.77, 9.99], [-10.92, 3.89, 9.99], [-10.38, 0.78, 9.97], [-12.57, 3.88, 9.97], [-8.73, 3.1, 11.31], [-10.92, 1.55, 11.31], [-10.38, 3.1, 11.31], [-12.57, 1.55, 11.31], [-8.73, 0.78, 12.66], [-10.92, 3.88, 12.66], [-10.38, 0.78, 12.66], [-12.57, 3.88, 12.66], [-8.73, 3.1, 14.0], [-10.92, 1.55, 14.0], [-10.38, 3.1, 14.0], [-12.57, 1.55, 14.0], [-8.73, 0.78, 15.34], [-10.92, 3.88, 15.34], [-10.38, 0.78, 15.34], [-12.57, 3.88, 15.34], [-8.73, 3.1, 16.69], [-10.92, 1.55, 16.69], [-10.38, 3.1, 16.69], [-12.57, 1.55, 16.69], [-8.73, 0.78, 18.01], [-10.91, 3.89, 17.99], [-10.38, 0.78, 18.03], [-12.56, 3.89, 18.02], [-8.73, 3.09, 19.33], [-10.91, 1.57, 19.34], [-10.37, 3.12, 19.34], [-12.58, 1.56, 19.36], [-8.71, 0.76, 20.72], [-10.9, 3.95, 20.62], [-10.37, 0.82, 20.7], [-12.54, 3.89, 20.66], [-8.77, 2.94, 21.92], [-10.97, 1.63, 22.01], [-10.38, 3.18, 21.94], [-12.54, 1.53, 21.99], [-2.56, 1.89, 35.56], [-4.32, 2.74, 35.88], [-0.81, 2.75, 35.88], [-3.91, 0.46, 35.32], [-1.21, 0.46, 35.32], [-5.84, 1.44, 35.22], [-0.63, 3.77, 33.95], [-4.5, 3.77, 33.95], [-2.56, 2.74, 33.85], [-5.84, 1.42, 32.57], [-3.97, 0.46, 32.47], [-1.16, 0.46, 32.47], [-4.44, 2.81, 31.98], [-0.69, 2.81, 31.98], [-2.57, 1.84, 31.84], [-1.21, 4.18, 30.53], [-3.92, 4.19, 30.53], [-5.84, 0.51, 30.53], [-2.56, 1.86, 29.15], [-4.45, 2.8, 29.08], [-0.67, 2.8, 29.08], [-3.95, 0.45, 28.59], [-1.18, 0.45, 28.58], [-5.83, 1.41, 28.53], [-0.64, 3.75, 27.13], [-4.49, 3.77, 27.1], [-2.57, 2.73, 27.11], [-5.8, 1.52, 25.78], [-3.95, 0.61, 25.77], [-1.15, 0.52, 25.7], [-4.42, 2.98, 25.06], [-0.64, 2.85, 25.15], [-2.53, 2.0, 25.11], [-1.4, 4.26, 23.79], [-3.86, 0.07, 23.77], [-6.02, 0.88, 23.55], [-9.11, 1.89, 35.56], [-10.87, 2.74, 35.88], [-7.35, 2.75, 35.88], [-10.46, 0.46, 35.32], [-7.76, 0.46, 35.32], [-12.39, 1.44, 35.22], [-7.18, 3.77, 33.95], [-11.05, 3.77, 33.95], [-9.11, 2.74, 33.85], [-12.39, 1.42, 32.57], [-10.52, 0.46, 32.47], [-7.71, 0.46, 32.47], [-10.99, 2.81, 31.98], [-7.24, 2.81, 31.98], [-9.11, 1.84, 31.84], [-7.76, 4.18, 30.53], [-10.47, 4.19, 30.53], [-12.39, 0.51, 30.53], [-9.11, 1.86, 29.15], [-11.0, 2.8, 29.08], [-7.22, 2.8, 29.08], [-10.5, 0.45, 28.59], [-7.71, 0.45, 28.58], [-12.39, 1.4, 28.51], [-7.19, 3.72, 27.15], [-11.03, 3.71, 27.16], [-9.1, 2.64, 27.06], [-12.38, 1.4, 25.85], [-10.52, 0.44, 25.79], [-7.66, 0.5, 25.76], [-11.0, 2.82, 25.25], [-7.3, 2.77, 25.14], [-9.16, 1.79, 25.11], [-7.54, 4.24, 23.9], [-10.22, 4.04, 23.78], [-10.38, 1.27, 23.43]], "relaxed_positions_A": [[-4.47, 0.61, 7.5], [-6.66, 4.05, 7.5], [-5.98, 0.76, 7.32], [-8.16, 3.9, 7.32], [-4.36, 3.09, 8.58], [-6.55, 1.57, 8.58], [-6.01, 3.11, 8.62], [-8.19, 1.55, 8.62], [-4.37, 0.77, 9.99], [-6.55, 3.89, 9.99], [-6.02, 0.78, 9.97], [-8.2, 3.88, 9.97], [-4.37, 3.1, 11.31], [-6.55, 1.55, 11.31], [-6.02, 3.1, 11.31], [-8.2, 1.55, 11.31], [-4.37, 0.78, 12.66], [-6.55, 3.88, 12.66], [-6.02, 0.78, 12.66], [-8.2, 3.88, 12.66], [-4.37, 3.1, 14.0], [-6.55, 1.55, 14.0], [-6.02, 3.1, 14.0], [-8.2, 1.55, 14.0], [-4.37, 0.78, 15.34], [-6.55, 3.88, 15.34], [-6.02, 0.78, 15.34], [-8.2, 3.88, 15.34], [-4.37, 3.1, 16.69], [-6.55, 1.55, 16.69], [-6.02, 3.1, 16.69], [-8.2, 1.55, 16.69], [-4.38, 0.77, 18.03], [-6.55, 3.88, 18.05], [-6.01, 0.78, 18.04], [-8.19, 3.88, 18.04], [-4.38, 3.08, 19.36], [-6.55, 1.54, 19.42], [-6.01, 3.09, 19.39], [-8.19, 1.53, 19.4], [-4.39, 0.72, 20.73], [-6.54, 3.87, 20.79], [-6.0, 0.76, 20.76], [-8.19, 3.83, 20.78], [-4.48, 2.9, 21.91], [-6.53, 1.59, 22.2], [-5.99, 3.1, 22.08], [-8.14, 1.48, 22.1], [-0.11, 0.61, 7.5], [-2.29, 4.05, 7.5], [-1.61, 0.76, 7.32], [-3.79, 3.9, 7.32], [-13.1, 3.09, 8.58], [-2.18, 1.57, 8.58], [-1.65, 3.11, 8.62], [-3.83, 1.55, 8.62], [-0.0, 0.77, 9.99], [-2.19, 3.89, 9.99], [-1.65, 0.78, 9.97], [-3.83, 3.88, 9.97], [-0.0, 3.1, 11.31], [-2.18, 1.55, 11.31], [-1.65, 3.1, 11.31], [-3.83, 1.55, 11.31], [-0.0, 0.78, 12.66], [-2.18, 3.88, 12.66], [-1.65, 0.78, 12.66], [-3.83, 3.88, 12.66], [-0.0, 3.1, 14.0], [-2.18, 1.55, 14.0], [-1.65, 3.1, 14.0], [-3.83, 1.55, 14.0], [-0.0, 0.78, 15.34], [-2.18, 3.88, 15.34], [-1.65, 0.78, 15.34], [-3.83, 3.88, 15.34], [-0.0, 3.1, 16.69], [-2.18, 1.55, 16.69], [-1.65, 3.1, 16.69], [-3.83, 1.55, 16.69], [-0.0, 0.78, 18.02], [-2.19, 3.88, 18.03], [-1.65, 0.78, 18.04], [-3.84, 3.87, 18.04], [-0.0, 3.12, 19.31], [-2.19, 1.56, 19.39], [-1.66, 3.12, 19.37], [-3.84, 1.53, 19.39], [-13.11, 0.8, 20.72], [-2.19, 3.92, 20.72], [-1.67, 0.8, 20.77], [-3.82, 3.83, 20.76], [-0.02, 2.97, 21.76], [-2.24, 1.66, 22.13], [-1.55, 3.14, 21.99], [-3.83, 1.49, 22.06], [-8.84, 0.61, 7.5], [-11.02, 4.05, 7.5], [-10.34, 0.76, 7.32], [-12.53, 3.9, 7.32], [-8.73, 3.09, 8.58], [-10.91, 1.57, 8.58], [-10.38, 3.11, 8.62], [-12.56, 1.55, 8.62], [-8.74, 0.77, 9.99], [-10.92, 3.89, 9.99], [-10.38, 0.78, 9.97], [-12.57, 3.88, 9.97], [-8.73, 3.1, 11.31], [-10.92, 1.55, 11.31], [-10.38, 3.1, 11.31], [-12.57, 1.55, 11.31], [-8.73, 0.78, 12.66], [-10.92, 3.88, 12.66], [-10.38, 0.78, 12.66], [-12.57, 3.88, 12.66], [-8.73, 3.1, 14.0], [-10.92, 1.55, 14.0], [-10.38, 3.1, 14.0], [-12.57, 1.55, 14.0], [-8.73, 0.78, 15.34], [-10.92, 3.88, 15.34], [-10.38, 0.78, 15.34], [-12.57, 3.88, 15.34], [-8.73, 3.1, 16.69], [-10.92, 1.55, 16.69], [-10.38, 3.1, 16.69], [-12.57, 1.55, 16.69], [-8.72, 0.78, 18.05], [-10.91, 3.9, 18.01], [-10.38, 0.79, 18.03], [-12.56, 3.89, 18.01], [-8.72, 3.09, 19.39], [-10.91, 1.58, 19.37], [-10.37, 3.13, 19.35], [-12.57, 1.57, 19.34], [-8.71, 0.75, 20.79], [-10.91, 3.97, 20.65], [-10.37, 0.83, 20.72], [-12.56, 3.92, 20.65], [-8.82, 2.93, 22.02], [-11.0, 1.68, 22.03], [-10.41, 3.2, 21.94], [-12.56, 1.59, 21.96], [-2.69, 2.01, 35.65], [-4.45, 2.86, 35.96], [-0.93, 2.86, 35.96], [-4.04, 0.57, 35.4], [-1.34, 0.58, 35.4], [-5.96, 1.56, 35.3], [-0.75, 3.89, 34.03], [-4.63, 3.89, 34.03], [-2.69, 2.85, 33.94], [-5.97, 1.54, 32.65], [-4.1, 0.58, 32.55], [-1.29, 0.57, 32.55], [-4.57, 2.93, 32.07], [-0.82, 2.93, 32.07], [-2.69, 1.95, 31.92], [-1.34, 4.29, 30.61], [-4.05, 4.3, 30.61], [-5.97, 0.63, 30.61], [-2.69, 1.97, 29.24], [-4.58, 2.92, 29.16], [-0.8, 2.92, 29.16], [-4.09, 0.58, 28.67], [-1.31, 0.58, 28.66], [-5.96, 1.53, 28.61], [-0.76, 3.87, 27.21], [-4.62, 3.88, 27.21], [-2.69, 2.83, 27.19], [-5.94, 1.64, 25.86], [-4.08, 0.69, 25.89], [-1.25, 0.61, 25.71], [-4.56, 3.06, 25.2], [-0.8, 2.95, 25.29], [-2.69, 2.07, 25.2], [-1.53, 4.23, 23.82], [-3.98, 0.1, 23.89], [-6.05, 0.89, 23.62], [-9.24, 2.01, 35.65], [-11.0, 2.86, 35.96], [-7.48, 2.86, 35.96], [-10.59, 0.57, 35.4], [-7.88, 0.58, 35.4], [-12.51, 1.56, 35.3], [-7.3, 3.89, 34.03], [-11.18, 3.89, 34.03], [-9.24, 2.85, 33.94], [-12.52, 1.54, 32.65], [-10.65, 0.58, 32.55], [-7.84, 0.57, 32.55], [-11.12, 2.93, 32.07], [-7.37, 2.93, 32.07], [-9.24, 1.95, 31.92], [-7.89, 4.29, 30.61], [-10.6, 4.3, 30.61], [-12.52, 0.63, 30.61], [-9.24, 1.97, 29.24], [-11.13, 2.92, 29.16], [-7.35, 2.92, 29.16], [-10.63, 0.58, 28.67], [-7.84, 0.57, 28.67], [-12.52, 1.53, 28.57], [-7.31, 3.85, 27.23], [-11.16, 3.85, 27.23], [-9.22, 2.78, 27.16], [-12.51, 1.53, 25.89], [-10.65, 0.57, 25.83], [-7.82, 0.63, 25.89], [-11.11, 2.93, 25.32], [-7.37, 2.96, 25.24], [-9.25, 1.96, 25.2], [-7.83, 4.5, 23.98], [-10.41, 4.14, 23.81], [-10.49, 1.36, 23.49]], "largest_force_eV_per_A": 0.068}, "notes_on_the_results": {"warnings": ["The joined cell has rearranged, moving an atom of O in Nb₄O₅ by 2.2 Å, and another search could end elsewhere.", "Alone, the slab of Nb₄O₅ has rearranged, moving an atom of O by 1.4 Å. Its bare levels are that slab's, and the work is measured against it."]}, "run_times": ["structure search with the learned potential PET-MAD and D3 (216 atoms): 685 s on 16 vCPUs (AMD EPYC).", "r²SCAN+rVV10 potentials and edges of a bulk crystal in our DFT code (4 atoms): 3 s on 16 vCPUs (AMD EPYC).", "HSE06 band edges of a bulk crystal in our DFT code (4 atoms): 4 s on 16 vCPUs (AMD EPYC).", "r²SCAN+rVV10 relaxation of a slab in our DFT code, 7 runs (72 to 216 atoms): 76 to 1,042 s each on 16 vCPUs (AMD EPYC, Intel Xeon).", "r²SCAN+rVV10 single point of a slab in our DFT code, 3 runs (216 atoms): 200 to 284 s each on 60 vCPUs (AMD EPYC, Intel Xeon).", "r²SCAN+rVV10 single point of a slab in our DFT code, 4 runs (72 to 144 atoms): 88 to 162 s each on 16 vCPUs (Intel Xeon)."]}